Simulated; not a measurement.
{"formula": "Na2MgPo2", "space_group": "Ibam", "property": "band gap", "method": {"name": "HSE06, without phonons or spin–orbit coupling, but for the values that name the coupling", "program": "our DFT code", "known_error": "We have no test against measurement on compounds of Po or At, and in our tests on 56 of Tl, Pb or Bi, HSE06 without spin–orbit coupling missed the measured gap by 0.5 eV on average, and was usually too wide."}, "notes": ["The change that spin–orbit coupling makes to the gap is from HSE06 made self-consistent with it.", "The gap with the coupling is the one to compare with measurement.", "In our tests on 16 gaps under 4 eV, HSE06 with the coupling was 0.2 eV narrower than measured on average, and it can be 1 eV narrower in an ionic crystal.", "The remaining notes are on the crystal's structure and ground state.", "Nearly all the compounds of Po from which the hull is built are copies of like elements' compounds, so a missing competing phase is likelier than usual."], "values": {"band_gap_eV": 1.79, "gap_type": "direct", "valence_top_at": "Γ", "conduction_bottom_at": "Γ", "least_direct_gap_eV": 1.79, "band_gap_with_spin_orbit_eV": 1.06, "least_direct_gap_with_spin_orbit_eV": 1.06}, "structure": {"cell": {"a": 7.615, "b": 12.732, "c": 6.727}, "sites": [["Na", "8j", 0.1488, 0.3696, 0], ["Mg", "4a", 0, 0, 0.25], ["Po", "8j", 0.2273, 0.1231, 0]], "relaxed_in": "r²SCAN+rVV10", "starting_structure": "a guess, made by putting other elements into another crystal's structure, with its cell estimated from like compounds, by learned potentials and a fit to DFT's volumes"}, "ground_state": {"method": "r²SCAN+rVV10", "program": "our DFT code", "energy_above_hull_meV_per_atom": 0, "band_gap_eV": 1.69, "band_gap_with_spin_orbit_eV": 1.04, "magnetic_order": "none"}, "repeats": [{"of": "relaxation and ground state", "report": ["VASP relaxed Na₂MgPo₂ again in r²SCAN+rVV10, from our DFT code's structure but with its own starting spins, with VASP's own PAW files and energies of the elements. Our DFT code's values are in brackets.", "It has space group Ibam, with a = 7.590 Å (7.615 Å), b = 12.754 Å (12.732 Å), c = 6.736 Å (6.727 Å), and no atom shifted by more than 0.012 Å within the cell.", "Formation energy: −0.879 eV per atom (−0.869).", "Volume: 32.60 Å³ per atom (32.61).", "Gap in HSE06: 1.79 eV (1.79).", "Gap in r²SCAN+rVV10: 1.72 eV (1.69).", "For the gap, VASP ran HSE06 on a coarse k-mesh. Its gap is corrected by the change in our DFT code's from that mesh to the ground state's, which is −0.01 eV."], "run_times": {"this_calculation": ["The learned potential PET-OMat, finite-difference Hessian to precondition DFT's relaxation (10 atoms): 6 s on 4 vCPUs (AMD EPYC).", "Our DFT code, HSE06 single point with band energies (10 atoms, 2×2×2 k-mesh, bands at 1 k-point): 12 s on 16 vCPUs (Intel Xeon)."]}}], "run_times": {"this_property": ["Our DFT code, HSE06 single point with band energies (10 atoms, 32 k-points, bands at 4 k-points): 37 s on 16 vCPUs (Intel Xeon).", "Our DFT code, HSE06 single point (10 atoms, 16 k-points): 18 s on 16 vCPUs (Intel Xeon).", "Our DFT code, HSE06+SOC single point (10 atoms, 16 k-points): 3.0 min on 16 vCPUs (Intel Xeon).", "Together these used 62 vCPU-minutes."]}}